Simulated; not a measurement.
{"property": "how strain changes a point defect's energies", "host": "θ-Al2O3", "formula": "Al2O3", "defect": "Mg on a site of Al paired with N on a site of O", "symbol": "Mg_Al–N_O", "method": "Plane-wave PAW DFT, in a supercell of 190 sites with one k-point away from Γ, Gaussian smearing of 0.01 eV and no symmetry, at 0 K and without vibrations, dispersion or spin–orbit coupling. Each charge starts from its own lowest site, structure and spin, which a search of many sites, rebonded shapes and random moves had found in r²SCAN and HSE06, without strain and with an older build. HSE06 relaxed the atoms to 0.005 eV/Å without strain, and to 0.01 at each strain of the series. DD-r²SCAN and r²SCAN each moved the atoms again, without strain. Each method has its own lattice and elastic constants, and its cutoff's middle is 510 eV in HSE06, 570 eV in DD-r²SCAN and 570 eV in r²SCAN. DD-r²SCAN is a dielectric-dependent global hybrid on r²SCAN, whose 33.2% of exact exchange is the inverse of r²SCAN's optical permittivity. Each relaxed cell was searched for lower electronic states, with an open shell's net spin held. A strained one starts from the unstrained structure and magnetic order, so another form may come lower under strain. Dipoles come from the stress less the perfect supercell's, averaged over the defect's own symmetry. Charged formation energies have Kumagai and Oba's correction, with r²SCAN's static permittivity and its slope in the strain. Their dipoles take the band edge's own slope, in place of the program's estimated offset.", "known_error": "Against measurements, and as a share of their mean size, HSE06 missed the volumes of 12 dopants in Si, Ge, GaAs and diamond by 20% on average, the pressure shifts of 16 levels in Si, Ge, GaAs and InP by 19%, and the traceless dipoles of 6 defects in Si and diamond by 26%, with every clear sign right. Most of those levels' shifts are largely the band's own. No other host was checked, and so no oxide or nitride.", "definitions": "Strain and stress are positive in tension. The conventional cell's a lies along x and its b in the plane of x and y, and tensors are listed as xx, yy, zz, yz, xz and xy. The elastic dipole is minus the formation energy's slope in the strain, with the atoms' chemical potentials fixed. The relaxation volume is that energy's slope in the pressure, where 1 Å³ is 6.24 meV/GPa. It's the crystal's change of volume at a fixed number of sites. An atom's listed neighbours are only its nearest, and may leave out bonds that are over about a tenth longer. A charged defect's values depend on where its electrons go, and have the Fermi level tied to the valence band's top unless they name the conduction band. Where a strain splits either edge, dipoles and slopes take its mean, while the series takes the highest valence state and the lowest conduction one. Under biaxial strain the crystal is a film on the named plane with a free face, and under uniaxial stress a bar along the named direction with free sides, both by linear elasticity. The values hold only for the printed form and its copies under the host's symmetry. Any form on an unlike site or along an unlike bond wasn't strained, though it can lie close in energy and have slopes of the other sign.", "notes": ["At the charge -1: In the search this pair lay above its separated parts at every Fermi level, so it isn't bound, and would last only while they can't move.", "By the search it can also take the charge -2, +2 and +3, at which it wasn't strained.", "All the methods share a supercell and k-point that needn't have the host's symmetry. Where an unpaired electron has nearly equal orbitals to choose from, that can pick one or turn the dipole."], "host_crystal": {"space_group": "C2/m", "a_b_c_Å": {"HSE06": [11.802, 2.908, 5.615], "DD-r²SCAN": [11.706, 2.886, 5.578], "r²SCAN": [11.809, 2.91, 5.621]}, "β_in_HSE06_degrees": 104.1, "volume_per_atom_Å3": {"HSE06": 9.35, "DD-r²SCAN": 9.14, "r²SCAN": 9.37}, "bulk_modulus_GPa": {"HSE06": 203, "DD-r²SCAN": 219, "r²SCAN": 203}, "elastic_constants_in_HSE06_GPa": {"C11": 295, "C12": 123, "C13": 148, "C15": -30, "C22": 427, "C23": 72, "C25": 16, "C33": 443, "C35": 16, "C44": 81, "C46": 23, "C55": 112, "C66": 132}, "band_gap_eV": {"HSE06": 6.6, "DD-r²SCAN": 8.9, "r²SCAN": 5.57}, "gap_under_pressure_meV_per_GPa": {"HSE06": 45.4, "DD-r²SCAN": 45.2, "r²SCAN": 44.9}, "dipole_to_add_per_unit_charge_for_the_conduction_band_in_HSE06_eV": [8.7, 9.1, 10.5, 0.0, -1.7, 0.0]}, "states": [{"charge": 1, "net_spin_μB": 1, "structure_in_HSE06": {"point_group_within_0.04_Å": "1", "in_words": "One N lies between the sites, with 1 O at 1.37 Å and 1 Al at 1.91 Å. One Mg has 5 O at 1.94 to 2.07 Å, and lies on a site of Al, which in the perfect crystal has 6 neighbours at a mean 1.92 Å. One O lies between the sites, with 1 N at 1.37 Å and 1 Al at 1.86 Å. A site of O, which in the perfect crystal has 3 neighbours at a mean 1.83 Å, is empty, with 3 Al at 2.01 to 2.12 Å from its middle. A site of O, which in the perfect crystal has 3 neighbours at a mean 1.83 Å, is empty, with 2 Al at 1.98 to 2.03 Å and 1 Mg at 1.99 Å from its middle. The largest moments, in μB, are 0.62 on N and 0.20 on O.", "nearest_atoms_Å": ["O -0.92 -0.67 0.50", "N 0.34 -0.24 0.16", "Mg 1.23 1.81 -1.44", "Al -1.94 -1.12 -0.99", "Al 1.32 0.25 1.72", "O 3.10 1.70 -0.94", "O 0.82 3.28 -0.17", "O 1.34 3.30 -2.77", "O -0.70 1.68 -2.01", "Al 1.18 -1.30 -1.45", "Al -1.82 0.44 2.20", "O 1.35 0.17 -2.69", "Al -1.87 -2.80 2.31"]}, "Bader_charges_and_volumes_in_HSE06": "N -0.77 e and 12.6 Å³; Mg +1.75 e and 4.6 Å³; O -1.00 e and 11.8 Å³; the perfect host's Al +2.58 e and 3.3 Å³; the perfect host's O -1.72 e and 13.4 Å³", "elastic_dipole_eV": {"HSE06": [4.1, 16.0, 15.5, 0.5, 4.2, -3.5], "DD-r²SCAN": [4.1, 16.6, 15.6, 0.5, 4.8, -3.6], "r²SCAN": [3.7, 15.6, 15.1, 0.6, 4.3, -3.4]}, "relaxation_volume_Å3": {"HSE06": 8.6, "DD-r²SCAN": 8.1, "r²SCAN": 8.3}, "relaxation_volume_with_the_Fermi_level_at_the_conduction_band_Å3": {"HSE06": 15.9, "DD-r²SCAN": 15.4, "r²SCAN": 15.4}, "slopes_of_the_formation_energy": {"meV_per_%_of_biaxial_strain": {"(0 0 1)": {"HSE06": -131, "DD-r²SCAN": -138, "r²SCAN": -126}}, "meV_per_%_of_strain_under_uniaxial_stress": {"[1 0 0]": {"HSE06": 32, "DD-r²SCAN": 31, "r²SCAN": 33}}}}, {"charge": 0, "net_spin_μB": 0, "structure_in_HSE06": {"point_group_within_0.1_Å": "m", "in_words": "One N has 1 O at 1.56 Å, 2 Al at 1.87 to 1.88 Å and 1 Mg at 2.09 Å, and lies 0.56 Å from a site of O, which in the perfect crystal has 3 neighbours at a mean 1.79 Å. One Mg has 5 O at 1.98 to 2.13 Å and 1 N at 2.09 Å, and lies on a site of Al, which in the perfect crystal has 6 neighbours at a mean 1.92 Å. The host's other largest moves are O by 0.57 Å.", "nearest_atoms_Å": ["N 1.04 0.00 -0.11", "Mg -1.04 0.00 0.11", "O 1.31 0.00 -1.65", "Al 1.87 -1.50 0.64", "Al 1.87 1.50 0.64", "O -1.30 -1.58 1.29", "O -1.30 1.58 1.29", "O -2.91 0.00 -0.60", "O -0.88 1.59 -1.30", "O -0.87 -1.59 -1.30"]}, "Bader_charges_and_volumes_in_HSE06": "N -1.33 e and 13.2 Å³; Mg +1.74 e and 4.4 Å³", "elastic_dipole_eV": {"HSE06": [17.6, 13.8, -5.1, 0.0, -0.2, 0.0], "DD-r²SCAN": [18.5, 14.4, -5.2, 0.0, -0.2, 0.0], "r²SCAN": [17.5, 13.9, -4.8, 0.0, -0.1, 0.0]}, "relaxation_volume_Å3": {"HSE06": 8.3, "DD-r²SCAN": 8.1, "r²SCAN": 8.2}, "slopes_of_the_formation_energy": {"meV_per_%_of_biaxial_strain": {"(0 0 1)": {"HSE06": -339, "DD-r²SCAN": -354, "r²SCAN": -337}}, "meV_per_%_of_strain_under_uniaxial_stress": {"[1 0 0]": {"HSE06": -157, "DD-r²SCAN": -165, "r²SCAN": -154}}}}, {"charge": -1, "net_spin_μB": 1, "structure_in_HSE06": {"point_group_within_0.04_Å": "m", "in_words": "One N has 2 Al at 1.79 Å and 1 Mg at 2.01 Å, and lies on a site of O, which in the perfect crystal has 3 neighbours at a mean 1.79 Å. One Mg has 1 N at 2.01 Å and 5 O at 2.01 to 2.14 Å, and lies on a site of Al, which in the perfect crystal has 6 neighbours at a mean 1.92 Å. The largest moments, in μB, are 0.74 on N.", "nearest_atoms_Å": ["N 0.99 0.00 0.16", "Mg -0.99 0.00 -0.16", "Al 1.91 -1.51 0.45", "Al 1.91 1.51 0.45", "O -2.87 0.00 -0.90", "O -1.35 -1.60 1.01", "O -1.35 1.60 1.01", "O -0.81 -1.58 -1.59", "O -0.81 1.58 -1.60"]}, "Bader_charges_and_volumes_in_HSE06": "N -1.68 e and 15.2 Å³; Mg +1.74 e and 4.4 Å³", "elastic_dipole_eV": {"HSE06": [9.7, 13.3, 6.5, 0.0, 0.2, 0.0], "DD-r²SCAN": [10.0, 13.8, 7.2, 0.0, 0.1, 0.0], "r²SCAN": [9.8, 13.2, 6.2, 0.0, 0.3, 0.0]}, "relaxation_volume_Å3": {"HSE06": 7.9, "DD-r²SCAN": 7.6, "r²SCAN": 7.8}, "relaxation_volume_with_the_Fermi_level_at_the_conduction_band_Å3": {"HSE06": 0.6, "DD-r²SCAN": 0.4, "r²SCAN": 0.6}, "slopes_of_the_formation_energy": {"meV_per_%_of_biaxial_strain": {"(0 0 1)": {"HSE06": -197, "DD-r²SCAN": -201, "r²SCAN": -199}}, "meV_per_%_of_strain_under_uniaxial_stress": {"[1 0 0]": {"HSE06": -45, "DD-r²SCAN": -44, "r²SCAN": -47}}}}], "levels": [{"transition": "(+1/0)", "notes": ["These charges' lowest forms are different centres, on unlike sites, along unlike axes or with their parts exchanged. So this level and its shifts hold only if the defect can move from one to the other."], "above_the_valence_band_eV": {"HSE06": 1.53, "DD-r²SCAN": 2.68, "r²SCAN": 0.63}, "growth_of_its_distance_from_the_valence_band_meV_per_GPa": {"HSE06": -2, "DD-r²SCAN": 0, "r²SCAN": 0}, "growth_of_its_distance_from_the_conduction_band_meV_per_GPa": {"HSE06": 47, "DD-r²SCAN": 46, "r²SCAN": 45}}, {"transition": "(0/-1)", "above_the_valence_band_eV": {"HSE06": 1.93, "DD-r²SCAN": 2.75, "r²SCAN": 0.89}, "growth_of_its_distance_from_the_valence_band_meV_per_GPa": {"HSE06": -3, "DD-r²SCAN": -3, "r²SCAN": -3}, "growth_of_its_distance_from_the_conduction_band_meV_per_GPa": {"HSE06": 48, "DD-r²SCAN": 48, "r²SCAN": 48}}], "agreement_of_the_methods": "Each of the defect's volumes and slopes has 3 methods. Of the 12 that aren't close to zero, they agree on every sign, and their range is a median 5% of the largest size. They agree on the order of the charges' volumes.", "series_in_HSE06": {"hydrostatic_pressure": {"volume_change_%": [-1.5, 0.0, 1.5], "pressure_GPa": [3.14, 0.0, -2.96], "band_gap_eV": [6.74, 6.601, 6.464], "charge_+1": {"change_in_formation_energy_meV": [162, 0, -166], "the_same_at_the_conduction_band_meV": [301, 0, -302], "mean_distance_from_N_to_its_1_nearest_O_Å": [1.371, 1.37, 1.369], "mean_distance_from_Mg_to_its_5_nearest_O_Å": [1.994, 2.004, 2.016]}, "charge_0": {"change_in_formation_energy_meV": [159, 0, -156], "mean_distance_from_N_to_its_1_nearest_O_Å": [1.56, 1.563, 1.567], "mean_distance_from_Mg_to_its_5_nearest_O_Å": [2.036, 2.047, 2.059]}, "charge_-1": {"change_in_formation_energy_meV": [150, 0, -149], "mean_distance_from_N_to_its_2_nearest_Al_Å": [1.784, 1.789, 1.795], "mean_distance_from_Mg_to_its_1_nearest_N_Å": [1.995, 2.008, 2.021]}, "(+1/0)_between_different_centres_above_the_valence_band_eV": [1.529, 1.532, 1.542], "(0/-1)_above_the_valence_band_eV": [1.922, 1.931, 1.938]}, "biaxial_strain_on_(0 0 1)": {"strain_%": [-2.0, -1.0, 0.0, 1.0, 2.0], "stress_GPa": [-8.42, -4.26, 0.0, 4.25, 8.42], "volume_change_per_unit_strain": 1.5, "band_gap_eV": [6.832, 6.719, 6.601, 6.475, 6.341], "rise_of_the_valence_top_beyond_its_mean_slope_meV": [-4, 0, 0, 0, -1], "charge_+1": {"change_in_formation_energy_meV": [264, 131, 0, -131, -266], "the_same_at_the_conduction_band_meV": [495, 250, 0, -257, -526], "mean_distance_from_N_to_its_1_nearest_O_Å": [1.373, 1.371, 1.37, 1.369, 1.369], "mean_distance_from_Mg_to_its_5_nearest_O_Å": [1.982, 1.993, 2.004, 2.016, 2.029]}, "charge_0": {"change_in_formation_energy_meV": [696, 343, 0, -337, -672], "mean_distance_from_N_to_its_1_nearest_O_Å": [1.568, 1.564, 1.563, 1.563, 1.563], "mean_distance_from_Mg_to_its_5_nearest_O_Å": [2.021, 2.034, 2.047, 2.061, 2.075]}, "charge_-1": {"change_in_formation_energy_meV": [368, 191, 0, -201, -411], "mean_distance_from_N_to_its_2_nearest_Al_Å": [1.774, 1.781, 1.789, 1.798, 1.807], "mean_distance_from_Mg_to_its_1_nearest_N_Å": [1.979, 1.993, 2.008, 2.025, 2.042]}, "(+1/0)_between_different_centres_above_the_valence_band_eV": [1.965, 1.744, 1.532, 1.326, 1.126], "(0/-1)_above_the_valence_band_eV": [1.603, 1.779, 1.931, 2.067, 2.192], "notes": ["At -2%, the two levels of the charge 0 are in reverse order, so these forms give it no stable range there, though another of its centres might."]}, "uniaxial_stress_along_[1 0 0]": {"strain_%": [-1.0, 0.0, 1.0], "stress_GPa": [-2.06, 0.0, 2.1], "volume_change_per_unit_strain": 0.44, "band_gap_eV": [6.627, 6.601, 6.574], "charge_+1": {"change_in_formation_energy_meV": [-31, 0, 34], "the_same_at_the_conduction_band_meV": [-4, 0, 7], "mean_distance_from_N_to_its_1_nearest_O_Å": [1.371, 1.37, 1.37], "mean_distance_from_Mg_to_its_5_nearest_O_Å": [2.001, 2.004, 2.008]}, "charge_0": {"change_in_formation_energy_meV": [159, 0, -154], "mean_distance_from_N_to_its_1_nearest_O_Å": [1.566, 1.563, 1.561], "mean_distance_from_Mg_to_its_5_nearest_O_Å": [2.047, 2.047, 2.048]}, "charge_-1": {"change_in_formation_energy_meV": [43, 0, -45], "mean_distance_from_N_to_its_2_nearest_Al_Å": [1.788, 1.789, 1.791], "mean_distance_from_Mg_to_its_1_nearest_N_Å": [1.999, 2.008, 2.018]}, "(+1/0)_between_different_centres_above_the_valence_band_eV": [1.722, 1.532, 1.344], "(0/-1)_above_the_valence_band_eV": [1.815, 1.931, 2.041]}}, "run_times": ["HSE06 relaxation and search for lower states of the perfect supercell, in the DFT code (190 atoms): 25 s on one H200.", "HSE06 relaxation and search for lower states, in the DFT code, 3 runs (190 atoms): 27 to 29 s each on one H100.", "HSE06 relaxations and searches for lower states under strain of the perfect supercell, in the DFT code, 3 runs (190 atoms): 43 to 73 s each on one H200.", "HSE06 relaxations and searches for lower states under strain, in the DFT code, 3 runs (190 atoms): 157 to 252 s each on one H100.", "DD-r²SCAN relaxation and search for lower states of the perfect supercell, in the DFT code (190 atoms): 34 s on one H200.", "DD-r²SCAN relaxation and search for lower states, in the DFT code, 3 runs (190 atoms): 43 to 47 s each on one H100.", "r²SCAN relaxation and search for lower states of the perfect supercell, in the DFT code (190 atoms): 121 s on 8 vCPUs (AMD EPYC).", "r²SCAN relaxation and search for lower states, in the DFT code, 3 runs (190 atoms): 217 to 284 s each on 8 vCPUs (AMD EPYC 9755, Intel Xeon)."]}